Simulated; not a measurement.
{"material": "Pm-3m PrMg(100) on P2₁/c As₂Se₃(010)", "family": "metals on semiconductors and insulators", "design": {"substrate": "As2Se3", "film": "PrMg", "fit": 1}, "method": "Our DFT code. r²SCAN+rVV10 with PAW at 480 eV and a dipole correction, on two stoichiometric slabs that meet at one interface, in vacuum. A metal's slab is about 12 Å thick, and another's about 18 to 22 Å, or less in the densest crystals. The learned potential PET-MAD, with D3, thins the strained film, relaxes each slab's far face, and searches the placings of a few stored endings. It moves a magnetic metal, and some other magnets, only as a whole, and those thin as a usual metal does. For up to three pairs of endings, DFT then relaxes up to 6 Å on each side of the interface, with the rest of the film rigid, and the same atoms of each slab alone. The values are those of the pair with the highest work of separation less the cost of its two cuts, which is the potential's less what the bare slabs gain in DFT. Band edges are the unstrained bulk crystals' in HSE06, plus spin–orbit shifts from r²SCAN in VASP where an element is as heavy as Cu (in a magnet, only with Se, Br, Te or I). They are lined up by the atoms' potentials in each slab's middle, and followed to the interface along any field there. Where a metal's carriers enter r²SCAN's own bands, they are read just behind the relaxed atoms. The crystals were relaxed once beforehand in VASP's r²SCAN+rVV10, and PET-MAD ranked their faces.", "check_against_measurements": {"summary": "The barriers were compared with published measurements on 249 pairs, whatever face was measured and with a pair's two barriers related by its measured gap, and were 0.45 eV off for electrons and 0.53 for holes (root mean square), with the largest misses on wide gaps. Their differences between two substrates under one metal beat predicting none, though for electrons only narrowly without the gaps of over 5 eV, but those between two metals on one substrate didn't: they were 0.44 eV off against 0.38, though 70% of those measured at 0.2 eV or more had the right sign. The works were compared with those of 62 pairs, mostly from liquid drops on ceramics or glass and then raised by 28% (the median by which the solid metals' calculated surface energies exceed their liquids' measured surface tensions), and were 0.76 J/m² too high on average, most of all on nitrides, SiC and diamond, and their differences were worse than predicting none (1.04 against 0.54 J/m²). The dipole is unchecked. Where two metals' barriers were calculated to differ by 0.65 eV or more, the measured difference was typically a third of that, so a ranking of metals is the calculation's, and may not hold in real contacts. The 25 electron barriers that were calculated at 0.6 eV or less, with 1.5 eV or more for holes, were 0.5 eV too low on average. About a fifth of the library was added after this comparison: most of its magnets, ordered alloys and semimetals, every crystal of over 24 atoms, and those with Pr, Nd or a noble gas. Eleven electron barriers with those metals, seven of them Cr's, were then 0.77 eV off, or 0.43 without Cr on BN, which was 2.2 eV too low. Three more were stopped unfinished.", "properties": {"electron barrier": {"bar": "missed, with an error in a change of substrate of 0.63 eV, against a bar of 0.40 and 1.31 for predicting no change", "least_change_taken_as_resolved": "0.65 eV"}, "hole barrier": {"bar": "missed, with an error in a change of substrate of 0.80 eV, against a bar of 0.40 and 1.71 for predicting no change", "least_change_taken_as_resolved": "0.8 eV"}}, "failed": {"a barrier's change between two metals on one substrate": "an error of 0.44 eV, against a bar of 0.40 and 0.38 for predicting no change", "work of separation": "an error in a change of 1.04 J/m², against a bar of 0.45 and 0.54 for predicting no change"}}, "known_limit": "Against measurements of liquid metals on crystals with a gap, this method's works of separation did worse than predicting no change. They are those of ideal, clean faces, and can be many times the measured ones, above all on diamond, SiC and nitrides.", "no_result": "In the learned potential PET-MAD the two crystals' atoms mix at once, so the search found no abrupt interface.", "run_times": ["HSE06 band edges of a bulk crystal in our DFT code (20 atoms): 35 s on 16 vCPUs (AMD EPYC).", "r²SCAN+rVV10 potentials and edges of a bulk crystal in our DFT code (20 atoms): 7 s on 16 vCPUs (AMD EPYC)."]}